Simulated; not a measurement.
{"formula": "La3BiO3", "space_group": "C2/m", "property": "infrared spectrum", "method": {"name": "r²SCAN, from the harmonic vibrations at Γ and the Born charges", "program": "dft", "known_error": "In our tests of r²SCAN on 200 measured infrared and Raman lines of 41 crystals, half of the frequencies were within 1.6% and nine in ten within 7%, soft ones worst, but no intensity was compared with a measurement."}, "notes": ["By symmetry, the optical modes are 14Ag + 7Bg, seen in Raman spectra alone; and 6Au + 12Bu, seen in infrared spectra alone.", "The lines are at their harmonic, transverse frequencies. Stability away from Γ wasn't calculated. Only some are described one by one, mostly the strongest. Intensities are areas, averaged over directions and for a mole of the formula as it's written. A relative one has the largest as 100, and is null where symmetry forbids the line. Brackets give the direction of the field that is absorbed. Only the main shares of the kinetic energy are given. A line with no motion named may still stretch bonds.", "The values leave out spin–orbit coupling.", "The remaining notes are on the crystal's structure and ground state.", "With spin–orbit coupling a gap in r²SCAN is usually too narrow, so it needn't be nearer the real one than the gap without."], "values": {"infrared_active_lines": 18, "strongest_line_cm-1": 281, "its_intensity_km_per_mol": 2294, "total_intensity_km_per_mol": 8084, "highest_polar_longitudinal_frequency_cm-1": 509, "lines": [{"frequency_cm-1": 44, "symmetry": "Ag", "relative_intensity": null, "raman_active": true, "kinetic_energy": "La 57%, Bi 39%"}, {"frequency_cm-1": 145, "symmetry": "Bu (⊥ b)", "relative_intensity": 9, "raman_active": false, "kinetic_energy": "La 75%, O 25%"}, {"frequency_cm-1": 197, "symmetry": "Bu (⊥ b)", "relative_intensity": 25, "raman_active": false, "kinetic_energy": "O 84%", "motion": "stretches La–O"}, {"frequency_cm-1": 214, "symmetry": "Bu (⊥ b)", "relative_intensity": 12, "raman_active": false, "kinetic_energy": "La 54%, O 46%"}, {"frequency_cm-1": 281, "symmetry": "Au (∥ b)", "relative_intensity": 100, "raman_active": false, "kinetic_energy": "O 92%", "motion": "stretches La–O"}, {"frequency_cm-1": 314, "symmetry": "Bu (⊥ b)", "relative_intensity": 69, "raman_active": false, "kinetic_energy": "O 96%", "motion": "stretches La–O"}, {"frequency_cm-1": 365, "symmetry": "Bu (⊥ b)", "relative_intensity": 68, "raman_active": false, "kinetic_energy": "O 94%", "motion": "stretches La–O"}, {"frequency_cm-1": 400, "symmetry": "Bu (⊥ b)", "relative_intensity": 21, "raman_active": false, "kinetic_energy": "O 99%", "motion": "stretches La–O"}, {"frequency_cm-1": 452, "symmetry": "Bu (⊥ b)", "relative_intensity": 10, "raman_active": false, "kinetic_energy": "O 95%", "motion": "stretches La–O"}, {"frequency_cm-1": 457, "symmetry": "Ag", "relative_intensity": null, "raman_active": true, "kinetic_energy": "O 99%", "motion": "stretches La–O"}], "all_absorbing_lines_cm-1": [71, 73, 74, 78, 84, 104, 118, 133, 145, 197, 214, 281, 290, 314, 318, 365, 400, 452], "their_relative_intensities": [0, 1, 8, 5, 6, 0, 3, 7, 9, 25, 12, 100, 0, 69, 7, 68, 21, 10]}, "structure": {"cell": {"a": 13.94, "b": 4.163, "c": 12.413, "beta": 118.75}, "sites": [["La", "4i", 0.1206, 0, 0.4426], ["La", "4i", 0.1284, 0, 0.9024], ["La", "4i", 0.3487, 0, 0.7951], ["Bi", "4i", 0.3772, 0, 0.3171], ["O", "4i", 0.0633, 0, 0.2007], ["O", "4i", 0.3105, 0, 0.5897], ["O", "4i", 0.3405, 0, 0.9885]], "relaxed_in": "r²SCAN", "starting_structure": "a guess, made by putting other elements into another crystal's structure, and relaxing or resizing it with learned potentials"}, "ground_state": {"method": "r²SCAN", "program": "dft", "energy_above_hull_meV_per_atom": 0, "magnetic_order": "none"}, "notes_on_the_results": {"notes": ["The Born charges, as means over directions and each element's atoms, are 4.37 for La, −3.07 for Bi and −3.35 for O.", "The remaining notes are on the crystal's structure and ground state.", "At its size, the gap in r²SCAN is typically 20 to 40% too narrow, by our tests, and can be under half the real one."]}, "run_times": {"this_property": ["r²SCAN DFPT Γ-point phonons, permittivity and Born charges with their ground state (14 atoms, 80 k-points, 512-point k-mesh for the field's response in a reduced basis): 32 min on 16 vCPUs (AMD EPYC)."]}}